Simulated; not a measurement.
{"material": "Fm-3m Co(110) on I-43d Th₃P₄(110)", "family": "metals on semiconductors and insulators", "design": {"substrate": "Th3P4", "film": "Co Fm-3m", "fit": 1}, "method": "One abrupt interface between two stoichiometric slabs in vacuum, at 0 K, with the film strained to the substrate. Indices are on the axes of each space group's standard setting. Each crystal was relaxed beforehand in r²SCAN+rVV10 in VASP. The learned potential PET-MAD ranked its faces and endings, and with D3 chose the arrangement, and but for magnetic metals and some other magnets set the film's thinning and inner displacements and each slab's far face, which DFT holds as they are. r²SCAN+rVV10 in our DFT code (PAW, 480 eV, dipole correction) relaxed up to 6 Å on each side of the interface, and the same atoms of each slab alone, for up to three pairs of endings. The values are those of the pair with the highest work of separation less the cost of its two cuts, which is the potential's less what the bare slabs gain in DFT. Band edges are those of the unstrained bulk crystals in HSE06, plus any spin–orbit shift from r²SCAN in VASP, lined up by the atoms' potentials in each slab's middle, and followed to the interface along any field there.", "check_against_measurements": {"summary": "The barriers were compared with published measurements on 249 pairs, whatever face was measured and with a pair's two barriers related by its measured gap, and were 0.45 eV off for electrons and 0.53 for holes (root mean square), with the largest misses on wide gaps. Their differences between two substrates under one metal beat predicting none, though for electrons only narrowly without the gaps of over 5 eV, but those between two metals on one substrate didn't: they were 0.44 eV off against 0.38, though 70% of those measured at 0.2 eV or more had the right sign. The works were compared with those of 62 pairs, mostly from liquid drops on ceramics or glass and then raised by 28% (the median by which the solid metals' calculated surface energies exceed their liquids' measured surface tensions), and were 0.76 J/m² too high on average, most of all on nitrides, SiC and diamond, and their differences were worse than predicting none (1.04 against 0.54 J/m²). The dipole is unchecked. Where two metals' barriers were calculated to differ by 0.65 eV or more, the measured difference was typically a third of that, so a ranking of metals is the calculation's, and may not hold in real contacts. The 25 electron barriers that were calculated at 0.6 eV or less, with 1.5 eV or more for holes, were 0.5 eV too low on average. About a fifth of the library was added after this comparison: most of its magnets, ordered alloys and semimetals, every crystal of over 24 atoms, and those with Pr, Nd or a noble gas. Eleven electron barriers with those metals, seven of them Cr's, were then 0.77 eV off, or 0.43 without Cr on BN, which was 2.2 eV too low. Three more were stopped unfinished.", "properties": {"electron barrier": {"bar": "missed, with an error in a change of substrate of 0.63 eV, against a bar of 0.40 and 1.31 for predicting no change", "least_change_taken_as_resolved": "0.65 eV"}, "hole barrier": {"bar": "missed, with an error in a change of substrate of 0.80 eV, against a bar of 0.40 and 1.71 for predicting no change", "least_change_taken_as_resolved": "0.8 eV"}}, "failed": {"a barrier's change between two metals on one substrate": "an error of 0.44 eV, against a bar of 0.40 and 0.38 for predicting no change", "work of separation": "an error in a change of 1.04 J/m², against a bar of 0.45 and 0.54 for predicting no change"}}, "known_limit": "Against measurements of liquid metals on crystals with a gap, this method's works of separation did worse than predicting no change. They are those of ideal, clean faces, and can be many times the measured ones, above all on diamond, SiC and nitrides.", "warnings": ["Nothing tests how far the two crystals would react in time, or whether this interface could be grown. Other faces, endings or oxygen contents can give very different values."], "caution": "Some of these results are doubtful; see the notes after them.", "substrate": {"formula": "Th3P4", "space_group": "I-43d", "lattice_lengths_A": [8.649, 8.649, 8.649], "face": "(110)", "cells_in_the_ending": 1, "outer_planes_before_relaxing": "P, ThP at 0.9 Å, Th at 1.5 Å, ThP at 2.2 Å (the cut goes through a plane of P₂, and leaves it partly filled, with P)", "on_the_relaxed_bare_face": "each element's outermost atom lies at a depth of 0.0 Å for P and 0.8 Å for Th", "hse06_gap_eV": 0.55, "r2scan_rvv10_gap_without_spin_orbit_coupling_eV": 0.49, "spin_orbit_coupling_included": true, "bare_ionisation_energy_eV": 4.96, "bare_electron_affinity_eV": 4.42}, "film": {"formula": "Co", "space_group": "Fm-3m", "lattice_lengths_A": [3.502, 3.502, 3.502], "face": "(110)", "cells_in_the_ending": 1, "outer_planes_before_relaxing": "Co, Co at 1.2 Å, Co at 2.5 Å", "note": "The lattice lengths are the unstrained crystal's, and the bare levels the strained film's.", "bare_work_function_eV": 4.55}, "fit": "6 cells of Co(110) on 1 of Th₃P₄(110), with [1-10] along [1-1-1], in 52.9 Å² and 116 atoms; the film is strained by +0.8% and +0.8% in the plane and −0.9% along its normal", "values": {"electron_barrier_eV": -0.18, "hole_barrier_eV": 0.73, "work_of_separation_J_per_m2": 2.86, "shortest_distance_across_A": 2.22, "interface_dipole_eV": 0.32}, "standard_errors": {"electron_barrier_eV": 0.2, "hole_barrier_eV": 0.2, "interface_dipole_eV": 0.2}, "definitions": {"electron_barrier_eV": "The substrate's conduction edge less the Fermi level.", "hole_barrier_eV": "The Fermi level less the substrate's valence edge.", "work_of_separation_J_per_m2": "The energy to part the interface into two relaxed slabs, with the film still strained.", "shortest_distance_across_A": "The shortest distance between an atom of the substrate and one of the film.", "interface_dipole_eV": "How far joining raises the film's levels against the substrate's, from where a common vacuum level puts them.", "standard_errors": "Rough allowances for tied endings, a field in a slab, charge in r²SCAN's bands or a semimetal's gap on the k-mesh. They aren't statistical, and leave out the method's own error."}, "search": ["the learned potential PET-MAD, with D3's dispersion, relaxed 32 placings, and has a work of separation of 4.18 J/m² for this one", "Th₃P₄ ends, before relaxing and in one cell of its face, in P, ThP at 0.9 Å, Th at 1.5 Å, ThP at 2.2 Å (the cut goes through a plane of P₂, and leaves it partly filled, with P)", "the potential has no spin, and was given Ni in place of Co", "in the search, ferromagnetic Co kept its bulk's structure throughout"], "other_endings": [], "bonding": "shortest distance across 2.22 Å (Co–P, the film's atom first); contacts within 1.17 times their covalent radii and 0.7 Å of both atoms' shortest: Co–P 18.9 per nm² at 2.22–2.48 Å, Co–Th 15.1 per nm² at 2.54–3.46 Å", "structure": {"cell_A": [[7.491, 0.0, 0.0], [-2.497, 7.062, 0.0], [0.0, 0.0, 50.4]], "symbols": "P Th P Th P Th P P Th P Th P Th P P Th P Th P Th P P Th P Th P Th P P Th P Th P Th P P Th P Th P Th P P Th P Th P Th P P Th P Th P Th P Co Co Co Co Co Co Co Co Co Co Co Co Co Co Co Co Co Co Co Co Co Co Co Co Co Co Co Co Co Co Co Co Co Co Co Co Co Co Co Co Co Co Co Co Co Co Co Co Co Co Co Co Co Co Co Co Co Co Co Co", "substrate_atoms": 56, "positions_from_the_learned_potential_A": [[0.76, 3.3, 7.18], [-0.4, 5.73, 8.03], [4.13, 0.65, 8.05], [6.73, 1.59, 8.74], [4.27, 5.62, 8.98], [2.9, 3.06, 9.18], [0.38, 4.24, 10.24], [1.59, 0.66, 10.18], [1.91, 6.64, 10.92], [5.28, 2.33, 11.07], [5.57, 5.28, 11.62], [2.86, 4.05, 12.2], [0.6, 2.22, 12.43], [0.07, 7.06, 13.17], [6.32, 0.0, 13.17], [4.37, 2.21, 13.93], [-0.86, 4.08, 14.12], [1.87, 5.3, 14.69], [1.64, 2.32, 15.26], [-1.87, 6.62, 15.46], [5.39, 0.66, 16.22], [4.14, 4.19, 16.22], [-0.62, 3.09, 16.99], [0.39, 5.85, 17.18], [3.12, 1.77, 17.75], [0.39, 0.55, 18.32], [3.12, 5.74, 18.52], [5.07, 3.53, 19.28], [1.32, 3.53, 19.28], [-0.62, 5.74, 20.05], [4.14, 0.55, 20.24], [-0.62, 1.77, 20.81], [4.14, 5.85, 21.38], [3.12, 3.09, 21.58], [0.39, 4.19, 22.34], [1.64, 0.66, 22.34], [1.87, 6.62, 23.1], [5.39, 2.32, 23.3], [-1.87, 5.3, 23.87], [2.89, 4.08, 24.44], [0.62, 2.21, 24.63], [2.57, 0.0, 25.4], [6.32, 0.0, 25.4], [4.36, 2.18, 26.16], [-0.86, 4.06, 26.3], [1.86, 5.3, 26.9], [1.64, 2.36, 27.67], [-1.88, 6.68, 27.64], [5.48, 0.67, 28.5], [4.15, 4.14, 28.33], [-0.72, 3.2, 29.21], [0.25, 5.91, 29.33], [3.27, 1.61, 30.2], [0.52, 1.57, 31.28], [2.88, 5.41, 30.51], [-1.72, 5.04, 31.32], [0.7, 1.58, 43.22], [1.95, 3.35, 41.99], [0.7, 1.58, 40.77], [1.95, 3.35, 39.54], [0.7, 1.58, 38.31], [1.95, 3.35, 37.09], [0.7, 1.58, 35.86], [1.95, 3.35, 34.63], [0.7, 1.58, 33.4], [1.95, 3.35, 32.18], [-1.79, 5.11, 43.22], [-0.54, 6.88, 41.99], [-1.79, 5.11, 40.77], [-0.54, 6.88, 39.54], [-1.79, 5.11, 38.31], [-0.54, 6.88, 37.09], [-1.79, 5.11, 35.86], [-0.54, 6.88, 34.63], [-1.79, 5.11, 33.4], [-0.54, 6.88, 32.18], [5.7, 1.58, 43.22], [-0.54, 3.35, 41.99], [5.7, 1.58, 40.77], [-0.54, 3.35, 39.54], [5.7, 1.58, 38.31], [-0.54, 3.35, 37.09], [5.7, 1.58, 35.86], [-0.54, 3.35, 34.63], [5.7, 1.58, 33.4], [-0.54, 3.35, 32.18], [3.2, 5.11, 43.22], [4.45, 6.88, 41.99], [3.2, 5.11, 40.77], [4.45, 6.88, 39.54], [3.2, 5.11, 38.31], [4.45, 6.88, 37.09], [3.2, 5.11, 35.86], [4.45, 6.88, 34.63], [3.2, 5.11, 33.4], [4.45, 6.88, 32.18], [3.2, 1.58, 43.22], [4.45, 3.35, 41.99], [3.2, 1.58, 40.77], [4.45, 3.35, 39.54], [3.2, 1.58, 38.31], [4.45, 3.35, 37.09], [3.2, 1.58, 35.86], [4.45, 3.35, 34.63], [3.2, 1.58, 33.4], [4.45, 3.35, 32.18], [0.7, 5.11, 43.22], [1.95, 6.88, 41.99], [0.7, 5.11, 40.77], [1.95, 6.88, 39.54], [0.7, 5.11, 38.31], [1.95, 6.88, 37.09], [0.7, 5.11, 35.86], [1.95, 6.88, 34.63], [0.7, 5.11, 33.4], [1.95, 6.88, 32.18]], "relaxed_positions_A": [[0.76, 3.3, 7.18], [-0.4, 5.73, 8.03], [4.13, 0.65, 8.05], [6.73, 1.59, 8.74], [4.27, 5.62, 8.98], [2.9, 3.06, 9.18], [0.38, 4.24, 10.24], [1.59, 0.66, 10.18], [1.91, 6.64, 10.92], [5.28, 2.33, 11.07], [5.57, 5.28, 11.62], [2.86, 4.05, 12.2], [0.6, 2.22, 12.43], [0.07, 7.06, 13.17], [6.32, 0.0, 13.17], [4.37, 2.21, 13.93], [-0.86, 4.08, 14.12], [1.87, 5.3, 14.69], [1.64, 2.32, 15.26], [-1.87, 6.62, 15.46], [5.39, 0.66, 16.22], [4.14, 4.19, 16.22], [-0.62, 3.09, 16.99], [0.39, 5.85, 17.18], [3.12, 1.77, 17.75], [0.39, 0.55, 18.32], [3.12, 5.74, 18.52], [5.07, 3.53, 19.28], [1.32, 3.53, 19.28], [-0.62, 5.74, 20.05], [4.14, 0.55, 20.24], [-0.62, 1.77, 20.81], [4.14, 5.85, 21.38], [3.12, 3.09, 21.58], [0.39, 4.19, 22.34], [1.64, 0.66, 22.34], [1.87, 6.62, 23.1], [5.39, 2.32, 23.3], [-1.87, 5.3, 23.87], [2.89, 4.08, 24.44], [0.62, 2.21, 24.63], [2.57, 0.0, 25.4], [6.32, 0.0, 25.4], [4.37, 2.19, 26.15], [-0.86, 4.08, 26.31], [1.85, 5.29, 26.89], [1.61, 2.33, 27.56], [-1.89, 6.65, 27.62], [5.51, 0.66, 28.49], [4.14, 4.14, 28.34], [-0.7, 3.21, 29.21], [0.24, 5.96, 29.31], [3.25, 1.67, 29.99], [0.59, 1.58, 31.22], [2.79, 5.44, 30.55], [-1.88, 4.98, 31.33], [0.72, 1.58, 43.29], [1.96, 3.34, 42.06], [0.72, 1.58, 40.83], [1.96, 3.34, 39.61], [0.72, 1.58, 38.38], [1.96, 3.34, 37.14], [0.72, 1.57, 35.92], [1.98, 3.34, 34.68], [0.72, 1.56, 33.54], [1.93, 3.24, 32.22], [-1.78, 5.11, 43.29], [-0.53, 6.87, 42.06], [-1.78, 5.11, 40.83], [-0.53, 6.87, 39.61], [-1.78, 5.11, 38.38], [-0.53, 6.87, 37.13], [-1.78, 5.11, 35.94], [-0.51, 6.87, 34.66], [-1.77, 5.1, 33.54], [-0.48, 6.84, 32.15], [5.71, 1.58, 43.29], [-0.53, 3.34, 42.06], [5.71, 1.58, 40.83], [-0.53, 3.34, 39.61], [5.71, 1.58, 38.38], [-0.53, 3.34, 37.14], [5.71, 1.58, 35.9], [-0.51, 3.35, 34.69], [5.74, 1.6, 33.43], [-0.54, 3.34, 32.22], [3.21, 5.11, 43.29], [4.46, 6.87, 42.06], [3.21, 5.11, 40.83], [4.46, 6.87, 39.61], [3.21, 5.11, 38.38], [4.46, 6.87, 37.14], [3.22, 5.11, 35.91], [4.46, 6.87, 34.68], [3.2, 5.08, 33.46], [4.52, 6.9, 32.25], [3.21, 1.58, 43.29], [4.46, 3.34, 42.06], [3.21, 1.58, 40.83], [4.46, 3.34, 39.61], [3.21, 1.58, 38.38], [4.46, 3.34, 37.14], [3.21, 1.58, 35.91], [4.46, 3.34, 34.69], [3.22, 1.6, 33.45], [4.43, 3.3, 32.25], [0.72, 5.11, 43.29], [1.96, 6.87, 42.06], [0.72, 5.11, 40.83], [1.96, 6.87, 39.61], [0.72, 5.11, 38.38], [1.96, 6.87, 37.15], [0.72, 5.11, 35.89], [1.97, 6.87, 34.72], [0.77, 5.1, 33.38], [1.99, 7.02, 32.37]], "largest_force_eV_per_A": 0.077}, "notes_on_the_results": {"warnings": ["Th₃P₄'s bare levels, and so the dipole, are those of its partly filled plane, and may be far from a real surface's. So may the line-up, where the crystals hardly bond.", "The Fermi level has reached r²SCAN's own conduction band, whose carriers hold it back, so the barriers are less sure. The edges are read just behind the relaxed atoms.", "A negative barrier's size isn't reliable, since the edges were corrected after the charge had settled, and the k-mesh misses the band's extremum. It means that there is little or no barrier, and that the other is about the gap.", "The joined cell has rearranged, moving an atom of P in Th₃P₄ by 1.6 Å, and another search could end elsewhere.", "The crystals have begun to react or mix, and the values include that. These atoms have lost at least half of their shortest bonds to their own crystal, and are bonded to the other: 1 P of Th₃P₄ (from Th to Co)."]}, "run_times": ["structure search with the learned potential PET-MAD and D3 (116 atoms): 233 s on 16 vCPUs (AMD EPYC).", "r²SCAN+rVV10 potentials and edges of a bulk crystal in our DFT code (14 atoms): 12 s on 16 vCPUs (AMD EPYC).", "HSE06 band edges of a bulk crystal in our DFT code (14 atoms): 38 s on 16 vCPUs (AMD EPYC).", "r²SCAN+rVV10 relaxation of a slab in our DFT code, 3 runs (56 to 116 atoms): 62 to 1,928 s each on 16 vCPUs (AMD EPYC, Intel Xeon).", "r²SCAN+rVV10 single point of a slab in our DFT code (116 atoms): 926 s on 60 vCPUs (Intel Xeon).", "r²SCAN+rVV10 single point of a slab in our DFT code, 2 runs (56 to 60 atoms): 137 to 312 s each on 16 vCPUs (AMD EPYC)."]}